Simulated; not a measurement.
{"material": "P4₂/mnm TiO₂(110) on Cmcm YBO₃(100)", "family": "junctions of semiconductors and insulators", "design": {"substrate": "YBO3", "film": "TiO2", "fit": 1}, "method": "One abrupt interface between two stoichiometric slabs in vacuum, at 0 K, with the film strained to the substrate. Indices are on the axes of each space group's standard setting. Each crystal was relaxed beforehand in r²SCAN+rVV10 in VASP. The learned potential PET-MAD ranked its faces and endings, and with D3 chose the arrangement, and but for magnetic metals and some other magnets set the film's thinning and inner displacements and each slab's far face, which DFT holds as they are. r²SCAN+rVV10 in our DFT code (PAW, 480 eV, dipole correction) relaxed up to 6 Å on each side of the interface, and the same atoms of each slab alone, for up to three pairs of endings. The values are those of the pair with the highest work of separation less the cost of its two cuts, which is the potential's less what the bare slabs gain in DFT. Band edges are those of the unstrained bulk crystals in HSE06, plus any spin–orbit shift from r²SCAN in VASP, lined up by the atoms' potentials in each slab's middle, and followed to the interface along any field there.", "check_against_measurements": {"summary": "The valence offsets were compared with published measurements on 103 pairs, whatever face was measured, and the conduction offsets on 40, many of them derived from measured gaps. They were 0.91 and 0.93 eV off (root mean square). Half of the valence offsets were within 0.38 eV, but 19 missed by over 1 eV, and the worst by 3.9 eV. Sorted afterwards, those with a face that is said to be made neutral by a partly filled plane, or with a warning of a field, did no better than predicting no change, and those with a gap of over 6 eV were about 1.2 eV off. The work and the dipole are unchecked. About a fifth of the library was added after this comparison: most of its magnets, ordered alloys and semimetals, every crystal of over 24 atoms, and those with Pr, Nd or a noble gas.", "properties": {"valence offset": {"bar": "missed, with a mean error in a change of 0.92 eV, against a bar of 0.35 and 1.76 for predicting no change", "least_change_taken_as_resolved": "0.95 eV"}, "conduction offset": {"bar": "missed, with a mean error in a change of 0.70 eV, against a bar of 0.35 and 1.42 for predicting no change", "least_change_taken_as_resolved": "0.95 eV"}}}, "known_limit": "Our DFT code often warns that a k-mesh, which is shifted off Γ, lacks the crystal's symmetry. For 107 bulk crystals with that warning, the HSE06 gaps were within 0.1 eV of VASP's. Its effect on the slabs is untested.", "warnings": ["Only those faces of YBO₃ that have small cells were tried, so it may have one of lower energy.", "Nothing tests how far the two crystals would react in time, or whether this interface could be grown. Other faces, endings or oxygen contents can give very different values."], "substrate": {"formula": "YBO3", "space_group": "Cmcm", "lattice_lengths_A": [11.308, 6.519, 8.816], "face": "(100)", "cells_in_the_ending": 1, "outer_planes_before_relaxing": "Y₂O₄, B₂O₂ at 0.7 Å, Y₂B₂O₆ at 2.0 Å", "on_the_relaxed_bare_face": "each element's outermost atom lies at a depth of 0.0 Å for O, 0.3 Å for Y and 0.6 Å for B", "hse06_gap_eV": 7.12, "r2scan_rvv10_gap_without_spin_orbit_coupling_eV": 5.88, "spin_orbit_coupling_included": true, "bare_ionisation_energy_eV": 7.07, "bare_electron_affinity_eV": -0.05}, "film": {"formula": "TiO2", "space_group": "P4_2/mnm", "lattice_lengths_A": [4.587, 4.587, 2.957], "face": "(110)", "cells_in_the_ending": 1, "outer_planes_before_relaxing": "O, Ti₂O₂ at 1.3 Å, O at 2.5 Å", "on_the_relaxed_bare_face": "each element's outermost atom lies at a depth of 0.0 Å for O and 1.1 Å for Ti", "note": "The lattice lengths are the unstrained crystal's, and the bare levels the strained film's.", "hse06_gap_eV": 3.37, "r2scan_rvv10_gap_without_spin_orbit_coupling_eV": 2.21, "spin_orbit_coupling_included": false, "bare_ionisation_energy_eV": 8.09, "bare_electron_affinity_eV": 4.71}, "fit": "3 cells of TiO₂(110) on 1 of YBO₃(100), with [1-10] along [010], in 57.5 Å² and 228 atoms; the film is strained by +0.5% and −0.6% in the plane and +0.4% along its normal", "values": {"valence_offset_eV": 0.25, "conduction_offset_eV": -3.49, "work_of_separation_J_per_m2": 1.35, "shortest_distance_across_A": 1.83, "interface_dipole_eV": 1.27, "alignment": "straddling (type I), with the lower conduction edge in TiO₂ and the higher valence edge in TiO₂"}, "standard_errors": {}, "definitions": {"valence_offset_eV": "The film's valence edge less the substrate's.", "conduction_offset_eV": "The film's conduction edge less the substrate's.", "work_of_separation_J_per_m2": "The energy to part the interface into two relaxed slabs, with the film still strained.", "shortest_distance_across_A": "The shortest distance between an atom of the substrate and one of the film.", "interface_dipole_eV": "How far joining raises the film's levels against the substrate's, from where a common vacuum level puts them."}, "search": ["the learned potential PET-MAD, with D3's dispersion, relaxed 32 placings, and has a work of separation of 1.47 J/m² for this one", "YBO₃ ends, before relaxing and in one cell of its face, in Y₂O₄, B₂O₂ at 0.7 Å, Y₂B₂O₆ at 2.0 Å", "TiO₂ ends, before relaxing and in one cell of its face, in O, Ti₂O₂ at 1.3 Å, O at 2.5 Å"], "other_endings": [], "bonding": "shortest distance across 1.83 Å (Ti–O, the film's atom first); contacts within 1.17 times their covalent radii and 0.7 Å of both atoms' shortest: Ti–O 1.7 per nm² at 1.83 Å, O–Y 5.2 per nm² at 2.19–2.63 Å", "structure": {"cell_A": [[6.519, 0.0, 0.0], [0.0, 8.816, 0.0], [0.0, 0.0, 56.0]], "symbols": "O O O O Y Y B B O O Y Y B B O O O O O O O O B B Y Y O O O O O O O O Y Y B B O O Y Y B B O O O O O O O O B B Y Y O O O O O O O O Y Y B B O O Y Y B B O O O O O O O O B B Y Y O O O O O O O O Y Y B B O O Y Y B B O O O O O O O O B B Y Y O O O O O Ti Ti O O O O Ti Ti O O O O Ti Ti O O O O Ti Ti O O O O Ti Ti O O O O Ti Ti O O O O Ti Ti O O O O Ti Ti O O O O Ti Ti O O O O Ti Ti O O O O Ti Ti O O O O Ti Ti O O O O Ti Ti O O O O Ti Ti O O O O Ti Ti O O O O Ti Ti O O O O Ti Ti O O O O Ti Ti O O O", "substrate_atoms": 120, "positions_from_the_learned_potential_A": [[4.48, 5.33, 7.25], [4.48, 7.89, 7.25], [2.04, 3.49, 7.25], [2.04, 0.92, 7.25], [6.52, 0.0, 7.58], [0.0, 4.41, 7.58], [1.79, 2.2, 7.82], [4.73, 6.61, 7.81], [0.22, 2.2, 7.99], [6.3, 6.61, 7.99], [3.26, 0.0, 9.05], [3.26, 4.41, 9.05], [0.53, 6.61, 9.29], [5.99, 2.2, 9.29], [4.06, 6.61, 9.19], [2.46, 2.2, 9.19], [1.22, 7.89, 9.29], [5.3, 0.93, 9.28], [5.3, 3.49, 9.29], [1.22, 5.34, 9.29], [6.16, 6.61, 10.46], [0.36, 2.2, 10.46], [4.64, 6.61, 10.59], [1.88, 2.2, 10.59], [6.52, 8.82, 11.21], [0.0, 4.41, 11.21], [2.23, 3.45, 11.21], [2.22, 0.96, 11.21], [4.29, 5.37, 11.21], [4.29, 7.85, 11.21], [1.03, 5.36, 12.91], [1.03, 7.86, 12.91], [5.49, 3.45, 12.91], [5.49, 0.95, 12.91], [3.26, 0.0, 12.97], [3.26, 4.41, 12.97], [5.13, 2.2, 13.53], [1.39, 6.61, 13.53], [3.63, 2.2, 13.66], [2.89, 6.61, 13.66], [0.0, 0.0, 14.9], [0.0, 4.41, 14.9], [3.76, 6.61, 14.9], [2.76, 2.2, 14.9], [0.77, 6.61, 14.9], [5.75, 2.2, 14.9], [4.47, 7.88, 14.9], [2.05, 0.94, 14.9], [2.05, 3.47, 14.9], [4.47, 5.34, 14.9], [2.89, 6.61, 16.13], [3.63, 2.2, 16.13], [1.39, 6.61, 16.26], [5.13, 2.2, 16.26], [3.26, 0.0, 16.82], [3.26, 4.41, 16.82], [5.49, 3.45, 16.88], [5.49, 0.95, 16.88], [1.03, 5.36, 16.88], [1.03, 7.86, 16.88], [4.29, 5.36, 18.57], [4.29, 7.86, 18.57], [2.23, 3.45, 18.57], [2.23, 0.95, 18.57], [0.0, 0.0, 18.62], [0.0, 4.41, 18.62], [1.87, 2.2, 19.18], [4.65, 6.61, 19.18], [0.37, 2.2, 19.32], [6.15, 6.61, 19.32], [3.26, 0.0, 20.55], [3.26, 4.41, 20.55], [0.5, 6.61, 20.55], [6.02, 2.2, 20.55], [4.03, 6.61, 20.55], [2.49, 2.2, 20.55], [1.21, 7.88, 20.55], [5.31, 0.94, 20.55], [5.31, 3.47, 20.55], [1.21, 5.34, 20.55], [6.15, 6.61, 21.78], [0.37, 2.2, 21.78], [4.65, 6.61, 21.92], [1.87, 2.2, 21.92], [0.0, 0.0, 22.48], [0.0, 4.41, 22.48], [2.23, 3.45, 22.53], [2.23, 0.95, 22.53], [4.29, 5.36, 22.53], [4.29, 7.86, 22.53], [1.03, 5.39, 24.25], [0.99, 7.85, 24.34], [5.49, 3.47, 24.18], [5.4, 0.99, 24.08], [3.27, 0.02, 24.27], [3.26, 4.44, 24.28], [5.13, 2.2, 24.77], [1.39, 6.61, 24.93], [3.62, 2.26, 24.93], [2.89, 6.63, 25.02], [0.08, 8.8, 26.41], [0.01, 4.35, 26.16], [3.78, 6.6, 26.22], [2.79, 2.26, 26.17], [0.83, 6.5, 26.39], [5.8, 2.14, 26.08], [4.49, 7.87, 26.2], [2.08, 1.0, 26.15], [2.1, 3.55, 26.24], [4.5, 5.35, 26.17], [3.0, 6.55, 27.5], [3.65, 2.23, 27.36], [1.53, 6.72, 27.72], [5.22, 2.21, 27.49], [3.39, 0.05, 27.95], [3.52, 4.36, 28.11], [5.57, 3.49, 28.0], [5.51, 0.97, 28.09], [1.15, 5.6, 28.68], [1.27, 8.02, 28.19], [0.78, 2.58, 48.75], [4.04, 2.58, 47.29], [0.78, 4.05, 47.68], [2.82, 4.05, 47.62], [5.27, 4.05, 47.62], [0.78, 2.58, 46.2], [4.05, 2.58, 45.49], [0.87, 2.59, 44.35], [4.15, 4.05, 44.14], [6.01, 4.05, 44.24], [2.09, 4.05, 44.25], [4.05, 2.58, 42.96], [0.78, 2.58, 42.25], [4.04, 2.58, 40.98], [0.79, 4.05, 40.98], [2.77, 4.05, 40.98], [5.32, 4.05, 40.97], [0.79, 2.58, 39.7], [4.04, 2.58, 38.99], [0.79, 2.58, 37.72], [4.05, 4.05, 37.72], [6.03, 4.05, 37.72], [2.06, 4.05, 37.72], [4.05, 2.58, 36.44], [0.78, 2.58, 35.74], [3.98, 2.6, 34.49], [0.77, 4.14, 34.44], [2.76, 4.04, 34.47], [5.32, 4.04, 34.46], [0.8, 2.58, 33.17], [4.04, 2.58, 32.51], [0.79, 2.61, 31.39], [4.17, 4.05, 31.26], [6.07, 4.06, 31.01], [1.99, 4.05, 30.93], [3.94, 2.63, 30.01], [0.78, 5.52, 48.75], [4.04, 5.52, 47.29], [0.78, 6.98, 47.68], [2.82, 6.98, 47.62], [5.27, 6.98, 47.62], [0.78, 5.52, 46.2], [4.05, 5.52, 45.49], [0.87, 5.53, 44.35], [4.15, 6.99, 44.14], [6.01, 6.99, 44.24], [2.09, 6.99, 44.25], [4.05, 5.52, 42.96], [0.78, 5.52, 42.25], [4.04, 5.52, 40.98], [0.79, 6.99, 40.98], [2.77, 6.98, 40.98], [5.32, 6.99, 40.97], [0.79, 5.52, 39.7], [4.04, 5.52, 38.99], [0.79, 5.52, 37.72], [4.05, 6.99, 37.72], [6.03, 6.98, 37.72], [2.06, 6.99, 37.72], [4.05, 5.52, 36.44], [0.78, 5.52, 35.74], [4.09, 5.55, 34.47], [0.83, 6.92, 34.41], [2.76, 6.99, 34.47], [5.33, 6.99, 34.47], [0.79, 5.52, 33.23], [4.03, 5.54, 32.5], [0.87, 5.55, 30.49], [4.07, 6.97, 31.13], [6.07, 6.98, 30.92], [2.02, 6.97, 31.02], [4.04, 5.48, 29.97], [0.78, 8.45, 48.75], [4.04, 8.46, 47.29], [0.78, 1.11, 47.68], [2.82, 1.11, 47.62], [5.27, 1.11, 47.62], [0.78, 8.46, 46.2], [4.05, 8.46, 45.49], [0.87, 8.47, 44.35], [4.15, 1.11, 44.14], [6.01, 1.11, 44.24], [2.09, 1.11, 44.25], [4.05, 8.46, 42.96], [0.78, 8.46, 42.25], [4.04, 8.46, 40.98], [0.79, 1.11, 40.98], [2.77, 1.11, 40.98], [5.32, 1.12, 40.97], [0.79, 8.46, 39.7], [4.04, 8.46, 38.99], [0.79, 8.46, 37.72], [4.05, 1.11, 37.72], [6.03, 1.11, 37.72], [2.06, 1.12, 37.72], [4.05, 8.46, 36.44], [0.78, 8.46, 35.74], [4.06, 8.48, 34.4], [0.75, 1.11, 34.64], [2.75, 1.11, 34.46], [5.33, 1.11, 34.45], [0.77, 8.45, 33.14], [4.04, 8.43, 32.49], [0.75, 8.44, 31.35], [4.06, 1.18, 31.12], [6.03, 1.13, 31.11], [1.98, 1.11, 31.02], [3.97, 8.46, 30.0]], "relaxed_positions_A": [[4.48, 5.33, 7.25], [4.48, 7.89, 7.25], [2.04, 3.49, 7.25], [2.04, 0.92, 7.25], [6.52, 0.0, 7.58], [0.0, 4.41, 7.58], [1.79, 2.2, 7.82], [4.73, 6.61, 7.81], [0.22, 2.2, 7.99], [6.3, 6.61, 7.99], [3.26, 0.0, 9.05], [3.26, 4.41, 9.05], [0.53, 6.61, 9.29], [5.99, 2.2, 9.29], [4.06, 6.61, 9.19], [2.46, 2.2, 9.19], [1.22, 7.89, 9.29], [5.3, 0.93, 9.28], [5.3, 3.49, 9.29], [1.22, 5.34, 9.29], [6.16, 6.61, 10.46], [0.36, 2.2, 10.46], [4.64, 6.61, 10.59], [1.88, 2.2, 10.59], [6.52, 8.82, 11.21], [0.0, 4.41, 11.21], [2.23, 3.45, 11.21], [2.22, 0.96, 11.21], [4.29, 5.37, 11.21], [4.29, 7.85, 11.21], [1.03, 5.36, 12.91], [1.03, 7.86, 12.91], [5.49, 3.45, 12.91], [5.49, 0.95, 12.91], [3.26, 0.0, 12.97], [3.26, 4.41, 12.97], [5.13, 2.2, 13.53], [1.39, 6.61, 13.53], [3.63, 2.2, 13.66], [2.89, 6.61, 13.66], [0.0, 0.0, 14.9], [0.0, 4.41, 14.9], [3.76, 6.61, 14.9], [2.76, 2.2, 14.9], [0.77, 6.61, 14.9], [5.75, 2.2, 14.9], [4.47, 7.88, 14.9], [2.05, 0.94, 14.9], [2.05, 3.47, 14.9], [4.47, 5.34, 14.9], [2.89, 6.61, 16.13], [3.63, 2.2, 16.13], [1.39, 6.61, 16.26], [5.13, 2.2, 16.26], [3.26, 0.0, 16.82], [3.26, 4.41, 16.82], [5.49, 3.45, 16.88], [5.49, 0.95, 16.88], [1.03, 5.36, 16.88], [1.03, 7.86, 16.88], [4.29, 5.36, 18.57], [4.29, 7.86, 18.57], [2.23, 3.45, 18.57], [2.23, 0.95, 18.57], [0.0, 0.0, 18.62], [0.0, 4.41, 18.62], [1.87, 2.2, 19.18], [4.65, 6.61, 19.18], [0.37, 2.2, 19.32], [6.15, 6.61, 19.32], [3.26, 0.0, 20.55], [3.26, 4.41, 20.55], [0.5, 6.61, 20.55], [6.02, 2.2, 20.55], [4.03, 6.61, 20.55], [2.49, 2.2, 20.55], [1.21, 7.88, 20.55], [5.31, 0.94, 20.55], [5.31, 3.47, 20.55], [1.21, 5.34, 20.55], [6.15, 6.61, 21.78], [0.37, 2.2, 21.78], [4.65, 6.61, 21.92], [1.87, 2.2, 21.92], [0.0, 0.0, 22.48], [0.0, 4.41, 22.48], [2.23, 3.45, 22.53], [2.23, 0.95, 22.53], [4.29, 5.36, 22.53], [4.29, 7.86, 22.53], [1.03, 5.39, 24.26], [0.99, 7.85, 24.35], [5.5, 3.48, 24.19], [5.41, 0.98, 24.09], [3.27, 0.03, 24.26], [3.26, 4.44, 24.27], [5.13, 2.2, 24.77], [1.39, 6.61, 24.93], [3.62, 2.26, 24.93], [2.89, 6.63, 25.02], [0.08, 8.8, 26.39], [0.01, 4.35, 26.14], [3.78, 6.6, 26.21], [2.79, 2.26, 26.17], [0.83, 6.5, 26.4], [5.8, 2.15, 26.08], [4.49, 7.87, 26.2], [2.08, 1.0, 26.16], [2.1, 3.55, 26.25], [4.5, 5.35, 26.17], [3.0, 6.55, 27.5], [3.66, 2.23, 27.37], [1.53, 6.73, 27.73], [5.22, 2.21, 27.49], [3.39, 0.06, 27.93], [3.54, 4.37, 28.08], [5.58, 3.5, 28.0], [5.52, 0.97, 28.09], [1.16, 5.6, 28.7], [1.27, 8.02, 28.2], [0.79, 2.58, 48.76], [4.05, 2.58, 47.3], [0.78, 4.05, 47.69], [2.82, 4.04, 47.62], [5.27, 4.05, 47.63], [0.79, 2.58, 46.21], [4.05, 2.58, 45.5], [0.87, 2.59, 44.36], [4.16, 4.05, 44.14], [6.01, 4.05, 44.24], [2.1, 4.05, 44.25], [4.05, 2.58, 42.97], [0.79, 2.58, 42.26], [4.05, 2.58, 40.98], [0.79, 4.05, 40.98], [2.78, 4.04, 40.98], [5.32, 4.05, 40.98], [0.79, 2.58, 39.71], [4.05, 2.58, 39.0], [0.79, 2.58, 37.73], [4.05, 4.05, 37.73], [6.03, 4.04, 37.73], [2.06, 4.05, 37.72], [4.05, 2.58, 36.45], [0.79, 2.58, 35.74], [4.02, 2.57, 34.48], [0.78, 4.13, 34.44], [2.77, 4.05, 34.48], [5.33, 4.04, 34.47], [0.81, 2.59, 33.18], [4.04, 2.58, 32.52], [0.81, 2.61, 31.39], [4.16, 4.04, 31.24], [6.07, 4.06, 31.01], [2.0, 4.05, 30.96], [3.94, 2.62, 30.02], [0.79, 5.52, 48.76], [4.05, 5.52, 47.3], [0.78, 6.98, 47.69], [2.82, 6.98, 47.62], [5.27, 6.98, 47.63], [0.79, 5.52, 46.21], [4.05, 5.52, 45.5], [0.87, 5.53, 44.36], [4.16, 6.99, 44.14], [6.01, 6.99, 44.24], [2.1, 6.99, 44.25], [4.05, 5.52, 42.97], [0.79, 5.52, 42.26], [4.05, 5.52, 40.98], [0.79, 6.99, 40.98], [2.78, 6.98, 40.98], [5.32, 6.99, 40.98], [0.79, 5.52, 39.71], [4.05, 5.52, 39.0], [0.79, 5.52, 37.73], [4.05, 6.99, 37.73], [6.03, 6.98, 37.73], [2.06, 6.99, 37.72], [4.05, 5.52, 36.45], [0.79, 5.52, 35.74], [4.06, 5.51, 34.45], [0.8, 6.92, 34.41], [2.77, 6.99, 34.47], [5.33, 6.99, 34.47], [0.79, 5.52, 33.23], [4.05, 5.53, 32.5], [0.87, 5.54, 30.5], [4.08, 6.96, 31.12], [6.07, 6.98, 30.92], [2.02, 6.97, 31.04], [4.04, 5.48, 29.97], [0.79, 8.45, 48.76], [4.05, 8.46, 47.3], [0.78, 1.11, 47.69], [2.82, 1.11, 47.62], [5.27, 1.11, 47.63], [0.79, 8.46, 46.21], [4.05, 8.46, 45.5], [0.87, 8.46, 44.36], [4.16, 1.11, 44.14], [6.01, 1.11, 44.24], [2.1, 1.11, 44.25], [4.05, 8.46, 42.97], [0.79, 8.46, 42.26], [4.05, 8.46, 40.98], [0.79, 1.11, 40.98], [2.78, 1.11, 40.98], [5.32, 1.12, 40.98], [0.79, 8.46, 39.71], [4.05, 8.46, 39.0], [0.79, 8.46, 37.73], [4.05, 1.11, 37.73], [6.03, 1.11, 37.73], [2.06, 1.12, 37.72], [4.05, 8.46, 36.45], [0.79, 8.46, 35.74], [4.05, 8.44, 34.39], [0.77, 1.11, 34.62], [2.76, 1.11, 34.47], [5.34, 1.12, 34.46], [0.78, 8.45, 33.15], [4.05, 8.44, 32.49], [0.77, 8.44, 31.34], [4.08, 1.16, 31.13], [6.04, 1.13, 31.12], [1.98, 1.11, 31.03], [3.97, 8.45, 30.01]], "largest_force_eV_per_A": 0.044}, "run_times": ["structure search with the learned potential PET-MAD and D3 (228 atoms): 851 s on 16 vCPUs (AMD EPYC).", "r²SCAN+rVV10 potentials and edges of a bulk crystal in our DFT code, 2 runs (6 to 30 atoms): 4 to 10 s each on 16 vCPUs (AMD EPYC, Intel Xeon).", "HSE06 band edges of a bulk crystal in our DFT code (30 atoms): 8 s on 60 vCPUs (AMD EPYC).", "HSE06 band edges of a bulk crystal in our DFT code (6 atoms): 6 s on 16 vCPUs (AMD EPYC).", "r²SCAN+rVV10 relaxation of a slab in our DFT code, 3 runs (108 to 228 atoms): 52 to 1,006 s each on 16 vCPUs (AMD EPYC).", "r²SCAN+rVV10 single point of a slab in our DFT code, 3 runs (108 to 228 atoms): 54 to 333 s each on 16 vCPUs (AMD EPYC, Intel Xeon)."]}